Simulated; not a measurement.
{"series": "Core-level shifts of N in rutile GeO₂", "what_changes": "its site, its partner and the charge", "about": "These values are gathered from the members' own records, and the series may have further members that aren't given here. A pair of members is compared in the methods that have both. The methods disagree on it if two put it in opposite orders, each by more than any stated margin, and it's otherwise too close to tell if one is within that margin. Signs are counted likewise. A percentage is null where the mean size is within the margin. Agreement between methods doesn't show that they're right.", "quantities": [{"quantity": "its N 1s shift, against the line of N_O(-1) in the same crystal, in eV", "methods_and_checks": ["Each is a ΔSCF shift in VASP, with a whole core hole, on r²SCAN's structure in a cell of 144 sites, and is positive for a higher binding energy. A small v is a vacancy. This method missed its lab check: r²SCAN's shifts of hosts' atoms were a mean 56% off those measured for the same bonds at surfaces, at interfaces and in films, mostly too large at charged defects and too small at neutral ones, and its shifts of guests were 89% off. That of Si–H in silicon had the wrong sign, and no metal's line was checked."], "members": [{"member": "As_Ge–N_O(0)", "note": "The N has 1 As at 1.78 Å and 2 Ge at 1.85 to 1.86 Å.", "r²SCAN": 0.98, "HSE06": 1.01, "PBEsol": 0.92}, {"member": "F_O–N_O(0)", "note": "The N has 3 Ge at 1.81 to 1.85 Å.", "r²SCAN": 0.78, "HSE06": 0.79, "PBEsol": 0.75}, {"member": "N_O–H_i(0)", "note": "The N has 1 H at 1.02 Å, 3 Ge at 1.92 to 1.93 Å and 1 O at 2.49 Å.", "r²SCAN": 2.22, "HSE06": 2.23, "PBEsol": 2.06}, {"member": "N_O–N_O(+2), its first N", "note": "The N has 1 N at 1.24 Å and 2 Ge at 1.87 to 2.12 Å. With the hole the lowest empty level lies only 0.18 eV in PBEsol above the highest filled one, at this k-point, and the far atoms feel only part of the charge that they do of a hole in the perfect crystal (69% in PBEsol). So some charge may have fallen towards that hole, or another final state may lie close by, and this shift is less sure.", "r²SCAN": 4.55, "HSE06": 4.77, "PBEsol": 4.24}, {"member": "N_O–N_O(+2), its second N", "note": "The N has 1 N at 1.24 Å and 1 Ge at 1.82 Å. With the hole the lowest empty level lies only 0.19 eV in r²SCAN above the highest filled one, at this k-point, and the far atoms feel only part of the charge that they do of a hole in the perfect crystal (54% in r²SCAN). So some charge may have fallen towards that hole, or another final state may lie close by, and this shift is less sure.", "r²SCAN": 4.86, "HSE06": 5.22}, {"member": "N_O–v_O(+1)", "note": "The N has 3 Ge at 1.79 to 1.93 Å.", "r²SCAN": 1.52, "HSE06": 1.55, "PBEsol": 1.44}, {"member": "N_O–v_O(-1)", "note": "The N has 3 Ge at 1.80 to 1.85 Å.", "r²SCAN": 0.37, "HSE06": 0.37, "PBEsol": 0.36}], "agreement": {"margin": 0.1, "all methods": {"on_each_member's_sign": {"agree": 7, "disagree": 0}, "on_each_pair's_order": {"agree": 21, "disagree": 0}}, "HSE06 against r²SCAN": {"on_each_member's_sign": {"agree": 7, "disagree": 0}, "on_each_pair's_order": {"agree": 21, "disagree": 0}, "mean_difference": 0.0943, "mean_absolute_difference_as_percent_of_the_mean_size": 4.3, "mean_absolute_difference_in_changes_between_members_as_percent_of_their_mean_size": 6.8}, "PBEsol against r²SCAN": {"on_each_member's_sign": {"agree": 6, "disagree": 0}, "on_each_pair's_order": {"agree": 15, "disagree": 0}, "mean_difference": -0.108, "mean_absolute_difference_as_percent_of_the_mean_size": 6.2, "mean_absolute_difference_in_changes_between_members_as_percent_of_their_mean_size": 7.4}}}]}